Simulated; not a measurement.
{"formula": "TiZn12", "space_group": "I4/mmm", "property": "Bader charges", "method": {"name": "r²SCAN, with Bader's analysis of the density", "program": "our DFT code", "known_error": "In our tests on over 100 crystals, our DFT code's and VASP's mean charges of an element differed by 0.01 e in the median, and by about 0.3 e at most, in perchlorates, where our DFT code's match a calculation with all the electrons."}, "notes": ["Sites are numbered by element in the order of the structure's list, and are given only where an element's atoms differ by 0.05 e or more.", "A Bader charge is not an oxidation state: in a salt it's usually smaller, and in an alloy it also counts how the atoms share the space.", "Our own script averages the atoms' charges, and gives any maximum of the density on a bond between two like atoms of a non-metal or metalloid to those atoms.", "Electrons between the atoms, as in an electride, count as an atom's unless the density has a maximum there.", "The remaining notes are on the crystal's structure and ground state.", "r²SCAN can give a metal moments that are too large, or that the real one lacks, and can choose the wrong order."], "structure": {"cell": {"a": 8.57, "c": 5.083}, "sites": [["Ti", "2a", 0, 0, 0], ["Zn", "8f", 0.25, 0.25, 0.25], ["Zn", "8i", 0.3495, 0, 0], ["Zn", "8j", 0.2892, 0.5, 0]], "relaxed_in": "r²SCAN", "starting_structure": "a guess, made by putting other elements into another crystal's structure, and relaxing or resizing it with learned potentials"}, "values": {"mean_charges_e": {"Ti": 1.25, "Zn": -0.1}, "charges_of_unlike_sites_e": {"Zn1": -0.11, "Zn2": -0.06, "Zn3": -0.14}, "mean_basin_volumes_Å3": {"Ti": 13.6, "Zn": 14.4}}, "ground_state": {"method": "r²SCAN", "program": "our DFT code", "energy_above_hull_meV_per_atom": 20, "magnetic_order": "antiferromagnetic"}, "run_times": {"this_property": ["Our DFT code, r²SCAN single point with Bader charges (26 atoms, 250 k-points, spin-polarised): 36 s on 16 vCPUs (Intel Xeon)."]}}